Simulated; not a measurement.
{"material": "perovskite BaTiO₃ with 6 Pb for Ba in 8 formula units, with its cations in a quasi-random order, stress-free", "wanted": "its energy against competing phases", "series": ["perovskite BaTiO₃ with 6 M for Ba in 8 formula units, with its cations in a quasi-random order, stress-free: M changes", "perovskite ATiO₃ with 6 Pb for A in 8 formula units, with its cations in a quasi-random order, stress-free: A changes", "perovskite BaTiO₃ with n times 1 Pb for Ba, with its cations in a quasi-random order, stress-free: the share changes"], "method": "Plane-wave PAW DFT in VASP 6.6.1 (a patched build, r10), at 0 K and without spin, in a neutral periodic cell, Ba₂Pb₆Ti₈O₂₄. It has a cutoff of 600 eV, mostly the GW potentials, a correction for Pulay stress, and 8 k-points, moved a quarter of a step off Γ. Its cations' order is the one in that cell whose pair correlations are nearest to a random alloy's. The learned potential PET-MAD searched for distortions from 34 shaken starts, and PBEsol relaxed its lowest 2 minima and went on from the lowest. As the cell repeats, its remaining Ba atoms form endless rows of sites under 4 Å apart. Each functional relaxed the atoms and the lattice itself, and went on downhill wherever a vibration at Γ was unstable, alone or with a strain, whose stiffness was taken from the learned potential. So only distortions with this cell's period were tried. Each other phase has its own search and relaxations, in a cell and on a k-mesh of its own. HSE06's energies are for the r²SCAN+rVV10 structures, as PBEsol's on a fine k-mesh plus the hybrid's change from it on a coarse one.", "definitions": "A formula unit is that of the undoped host, BaTiO₃, with its share of any added or missing atoms. Energies have no zero-point or thermal part, and no surfaces. A cell's framework is the bonds of the cations on Ti's sites, up to 1.3 times each one's mean length. The cell counts as its phase while it keeps most of the ideal framework's bonds, gains few others, and keeps roughly its shape, so it may be tilted, distorted, or rebuilt around a dopant. Coordinations are Hoppe's effective ones. Other compounds of these elements, which weren't tried, may lie lower.", "known_errors": ["These energies have no check against measurements for such oxides.", "In four cases, finer k-meshes moved these energies by up to 1.5 meV per formula unit (6% of that difference), and HSE06's by up to 4 meV (1% of that one).", "A doped cell is one arrangement, and not an average over them. So the arrangement, and the cell's shape, can decide the sign of a change, and of a trend with the share.", "The learned potential slightly favours polar forms. Of the first 135 cells that were searched again from another seed, two ended lower, by 1 and 4 meV per formula unit. "], "a_formula_unit_could_split_into": {"perovskite BaTiO₃": 0.25, "perovskite PbTiO₃": 0.75}, "its energy over the compounds into which it could split, in meV per formula unit": {"r²SCAN+rVV10": 14.1, "PBEsol": 12.5, "LDA": 9.3, "HSE06": 23.3, "methods_agree_on_the_sign": "yes"}, "each_phase_in_r²SCAN+rVV10": {"perovskite": {"space_group": "P4mm", "a_b_c_A": [3.907, 3.907, 4.147], "volume_per_formula_unit_A3": 63.28, "mean_bond_A_and_coordination": {"Pb": [2.651, 8.4], "Ba": [2.814, 11.6], "Ti": [1.924, 4.9]}, "framework's_bonds": {"ideal": 48, "lost": 0, "new": 0}, "largest_shift_from_an_ideal_site_A": 0.47, "HSE06_gap_eV": 2.89}, "perovskite BaTiO₃": {"space_group": "R3m", "a_b_c_A": [4.005, 4.005, 4.007], "volume_per_formula_unit_A3": 64.27, "mean_bond_A_and_coordination": {"Ba": [2.829, 11.9], "Ti": [1.952, 5.1]}, "framework's_bonds": {"ideal": 24, "lost": 0, "new": 0}, "largest_shift_from_an_ideal_site_A": 0.19, "HSE06_gap_eV": 3.87}, "perovskite PbTiO₃": {"space_group": "P4mm", "a_b_c_A": [3.875, 3.875, 4.217], "volume_per_formula_unit_A3": 63.33, "mean_bond_A_and_coordination": {"Pb": [2.623, 7.9], "Ti": [1.91, 4.7]}, "framework's_bonds": {"ideal": 24, "lost": 0, "new": 0}, "largest_shift_from_an_ideal_site_A": 0.51, "HSE06_gap_eV": 2.97}}, "run_times": ["a search with the learned potential PET-MAD, 3 runs (20 to 40 atoms): 76 to 159 s each on 16 vCPUs (AMD EPYC, Intel Xeon).", "PBEsol relaxation in VASP, 3 runs (40 atoms): 350 to 1,204 s each on 32 vCPUs (AMD EPYC, Intel Xeon).", "PBEsol forces on displaced atoms in VASP, 2 runs (40 atoms): 1,572 to 2,884 s each on 32 vCPUs (AMD EPYC).", "r²SCAN+rVV10 relaxation in VASP (40 atoms): 1,590 s on 32 vCPUs (Intel Xeon).", "PBEsol permittivity and Born charges by perturbation theory in VASP, 2 runs (40 atoms): 1,619 to 1,806 s each on 32 vCPUs (AMD EPYC).", "r²SCAN+rVV10 forces on displaced atoms in VASP, 3 runs (40 atoms): 1,437 to 2,003 s each on 32 vCPUs (AMD EPYC, Intel Xeon).", "r²SCAN+rVV10 relaxation under constant forces in VASP (40 atoms): 2,279 s on 32 vCPUs (AMD EPYC).", "r²SCAN+rVV10 levels on a fine mesh in VASP (40 atoms): 1,246 s on 32 vCPUs (AMD EPYC).", "PBEsol relaxation under constant forces in VASP (40 atoms): 577 s on 32 vCPUs (AMD EPYC).", "PBEsol levels on a fine mesh in VASP, 2 runs (40 atoms): 634 to 924 s each on 32 vCPUs (AMD EPYC).", "LDA relaxation in VASP (40 atoms): 745 s on 32 vCPUs (AMD EPYC).", "LDA forces on displaced atoms in VASP, 2 runs (40 atoms): 309 to 1,317 s each on 32 vCPUs (AMD EPYC).", "LDA permittivity and Born charges by perturbation theory in VASP (40 atoms): 7,520 s on 32 vCPUs (Intel Xeon).", "LDA relaxation under constant forces in VASP (40 atoms): 437 s on 32 vCPUs (Intel Xeon).", "LDA levels on a fine mesh in VASP (40 atoms): 639 s on 32 vCPUs (AMD EPYC).", "HSE06 single point in VASP, 3 runs (20 to 40 atoms): 410 to 1,286 s each on 32 vCPUs (AMD EPYC, Intel Xeon).", "dielectric-dependent hybrid single point in VASP (40 atoms): 1,077 s on 32 vCPUs (Intel Xeon).", "PBEsol relaxation in VASP, 6 runs (20 atoms): 95 to 377 s each on 16 vCPUs (AMD EPYC, Intel Xeon).", "PBEsol forces on displaced atoms in VASP, 3 runs (20 atoms): 767 to 895 s each on 16 vCPUs (AMD EPYC).", "r²SCAN+rVV10 relaxation in VASP, 2 runs (20 atoms): 628 to 903 s each on 16 vCPUs (AMD EPYC).", "PBEsol permittivity and Born charges by perturbation theory in VASP, 2 runs (20 atoms): 1,120 to 1,710 s each on 16 vCPUs (AMD EPYC, Intel Xeon).", "r²SCAN+rVV10 forces on displaced atoms in VASP, 4 runs (20 atoms): 616 to 859 s each on 16 vCPUs (AMD EPYC, Intel Xeon).", "LDA relaxation in VASP, 2 runs (20 atoms): 174 to 854 s each on 16 vCPUs (AMD EPYC, Intel Xeon).", "LDA forces on displaced atoms in VASP, 2 runs (20 atoms): 547 to 1,448 s each on 16 vCPUs (AMD EPYC).", "PBEsol levels on a fine mesh in VASP, 2 runs (20 atoms): 129 to 291 s each on 16 vCPUs (AMD EPYC, Intel Xeon)."]}